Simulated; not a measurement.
{"property": "local vibrational modes of a defect", "host": "monoclinic HfO₂", "formula": "HfO2", "defect": "Y on a site of Hf paired with an interstitial H", "symbol": "Y_Hf–H_i", "charge": "0", "space_group_of_the_host": "P2_1/c", "series": ["Local modes of an interstitial H paired with another defect, in monoclinic HfO₂", "Local modes of Y_Hf–H_i in monoclinic HfO₂, by charge", "Local modes of Y_Hf–H_i(0) across hosts"], "method": "Every value is calculated by DFT, and not measured, in the plane-wave PAW program VASP 6.6.1, and is in the meta-GGA r²SCAN unless it's under another method's name. The cell has 96 sites, on the lattice of r²SCAN in our DFT code, with one mean-value k-point, a cutoff of 500 eV and the PAW files H_GW, Hf_sv_GW, O_GW_new and Y_sv. Each run began with a rough one in PBEsol. The form and spin that it starts from were the lowest at this charge in HSE06, in a search of many sites, shapes and spins in our DFT code, on an earlier build, in which this charge is stable for some Fermi levels. That leaves out states whose carrier spreads into the host's bands. Such a search misses a lower form in about 4% of cases. r²SCAN relaxed that start, and moved the light atom (H#1) by ±0.02 Å along three axes. The other force constants began as the perfect supercell's in r²SCAN, with guessed springs for new bonds. Those that a local mode needs were then calculated, by further moves along it, until at least 95% of it lay along calculated moves. That analysis is by our own code. To compare methods, the screened hybrid HSE06 and the GGAs PBEsol and RPBE were each set to relax the defect in that cell, and to move it there along the highest of those modes, up to three (only the highest of a degenerate set), allowing for a small change in their shape. All keep that one lattice. Each method's own would change its values. A stretch's anharmonic levels solve Schrödinger's equation on r²SCAN's curve along that mode alone. That leaves out its coupling to bends, rotation and the neighbours' own motion, which matters most for H between two atoms or in a strong hydrogen bond. There is no dispersion term, spin–orbit coupling, temperature or zero-point expansion of the lattice.", "lab_check": "For modes of H, r²SCAN passed a check against 43 measured lines, mostly stretches, in Si, Ge, III–V and II–VI compounds and oxides. Taking the anharmonic fundamental where one is given, it was 3.3% off on average and 12% at worst, and its changes between defects in one host were 15% off, with the right sign in all 61 that were over 3%. Ten of those stretches have only a harmonic value, which was 5% too high on average. With the same anharmonic shifts, HSE06 was about 4% off (mostly too high), PBEsol 6% (mostly too low) and RPBE 3%. Over both H and heavier atoms, 45 isotope shifts were 4.6% off. Most of the measured lines were read in abstracts, reviews and tables, and no mode in a gap of the host's bands was among them.", "known_error": "In 95 defects in oxides, nitrides and other crystals with wide gaps, a cell of about twice this size changed local modes by 0.5% on average and 2.6% at most, but for one that relaxed otherwise. A 2×2×2 k-mesh changed those of about 120 defects by 0.2% on average and 3% at most. Harder PAW files at 950 eV changed 115 defects' modes by 0.5% on average and 7% at most. Moving every atom changed three defects' by at most 0.2%. A mode near a band's edge can count as local in one cell and not in another, and one can be missed if it's weakly localised, above all in a gap, or if it lies mostly on a displaced neighbour. Under 1,000 cm⁻¹ HSE06's values, which come from its forces, are now and then rough. ", "definitions": "A local mode here lies outside the perfect crystal's phonon bands (over 1% above their top, or in a gap and 2.5% clear of them), and has at least 30% of its kinetic energy on the light atoms and their neighbours. The defect's other atoms may have modes of their own, which are given apart, and only where they were calculated and lie over 2% above the bands. The point group is that of the atoms within about 3 Å of the defect, to 0.05 Å. Modes that it makes degenerate are given as one, at their mean, since the cell's shape and its k-points can split them, and can lower the point group too. Wavenumbers are harmonic unless they're called anharmonic, and are for each element's commonest isotope. Whether a mode shows in infrared absorption or Raman scattering isn't calculated. A light atom's force constants and own wavenumbers are with every other atom held, along its three principal axes, and aren't lines of a spectrum. Its quartiles are those of the wavenumbers among which its kinetic energy along that axis is shared once all atoms move. Inside the host's bands these are rough, since they rest mostly on the perfect crystal's force constants, and are no sharp lines. A small v is a vacancy.", "structure_in_r²SCAN": {"shape": "One H lies between the sites, with 1 O at 0.98 Å. One Y lies on a 7-fold site of Hf, with 7 O at 2.15 to 2.35 Å and 1 H at 2.71 Å. Those two atoms are 2.71 Å apart.", "point_group": "C1", "atoms_Å": {"H#1": "0.000 0.000 0.000", "O#2": "-0.379 0.748 0.501", "Hf#3": "-2.310 -0.154 0.347", "Y#4": "0.794 2.588 -0.110", "O#5": "-0.979 -1.588 -0.367"}, "largest_force_left_eV/Å": 0.009}, "electrons_in_r²SCAN": {"net_spin_μB": 0, "least_gap_within_one_spin_at_the_k_point_eV": 4.78, "energies_of_other_net_spins_above_it_unrelaxed_eV": {"2 μB": 4.79}}, "top_of_the_host's_phonon_bands_in_r²SCAN": "820 cm⁻¹, from the force constants of a perfect cell of 144 sites. Those lack the long-range field of the longest longitudinal optical waves, which may lie higher, or in a gap. Without that field a gap among the optical bands can also close, and a mode in it then isn't listed.", "local_modes": [{"r²SCAN_wavenumber_cm⁻¹": 3521, "degeneracy": 1, "lies": "329% above the host's phonon bands", "motion": "It mainly stretches O#2–H#1.", "shares_of_its_kinetic_energy": {"H#1": 0.94, "O#2": 0.06}, "moves_for_a_longest_of_1": {"H#1": "0.43 -0.74 -0.52", "O#2": "-0.02 0.05 0.03"}, "changes_of_bonds_with_those_moves": {"H#1–O#2": 1.06, "H#1–Hf#3": 0.45, "H#1–Y#4": 0.56}, "isotopes_in_r²SCAN": [{"change": "D in place of H at H#1", "wavenumber_cm⁻¹": 2559, "shift_cm⁻¹": -961.5, "ratio_of_H's_to_D's": 1.376}, {"change": "¹⁸O in place of ¹⁶O at O#2", "wavenumber_cm⁻¹": 3510, "shift_cm⁻¹": -10.9}], "anharmonic_in_r²SCAN": {"fundamental_cm⁻¹": 3328, "change_from_the_harmonic_%": -5.5, "first_overtone_cm⁻¹": 6455, "fundamental_with_D_cm⁻¹": 2458, "ratio_of_H's_to_D's": 1.354, "change_in_O#2–H#1_in_Å_and_energy_in_eV": ["-0.256 2.890", "-0.128 0.491", "0.000 0.000", "0.128 0.262", "0.256 0.791", "0.383 1.360", "0.511 1.873"], "notes": ["Of the terms that are left out, the neighbours' giving way to its mean pull would by itself lower it by roughly 2%."]}, "by_method_cm⁻¹": {"r²SCAN": 3521, "HSE06": 3583, "PBEsol": 3275, "RPBE": 3448}, "methods'_range_as_%_of_their_mean": 8.9}, {"r²SCAN_wavenumber_cm⁻¹": 905, "degeneracy": 1, "lies": "10% above the host's phonon bands", "motion": "H#1 moves across its bond to O#2: a bend, or wag.", "shares_of_its_kinetic_energy": {"H#1": 0.86, "O#2": 0.07}, "moves_for_a_longest_of_1": {"H#1": "0.91 0.38 0.15", "O#2": "-0.05 -0.05 -0.02"}, "changes_of_bonds_with_those_moves": {"H#1–Hf#3": 0.91, "H#1–Y#4": -0.63}, "isotopes_in_r²SCAN": [{"change": "D in place of H at H#1", "no_value": "It then mixes with other modes, or no longer counts as local."}, {"change": "¹⁸O in place of ¹⁶O at O#2", "wavenumber_cm⁻¹": 902, "shift_cm⁻¹": -3.3}], "by_method_cm⁻¹": {"r²SCAN": 905, "HSE06": 934, "PBEsol": 880, "RPBE": 866}, "methods'_range_as_%_of_their_mean": 7.6}], "light_atoms_in_r²SCAN": [{"atom": "H#1", "neighbours_Å": {"O#2": 0.976, "Hf#3": 2.341, "Y#4": 2.709}, "nearest_N_O_or_F_that_it_faces": "O#5, at 1.90 Å from it and 2.56 Å from O#2, with an angle of 123° at the H", "principal_axes": [{"axis": "-0.43 0.74 0.52", "force_constant_eV/Å²": 43.4, "own_wavenumber_cm⁻¹": 3422, "quartiles_cm⁻¹": [3520, 3520, 3520]}, {"axis": "0.90 0.39 0.19", "force_constant_eV/Å²": 2.8, "own_wavenumber_cm⁻¹": 869, "quartiles_cm⁻¹": [900, 900, 900]}, {"axis": "0.06 -0.55 0.83", "force_constant_eV/Å²": 2.01, "own_wavenumber_cm⁻¹": 736, "quartiles_cm⁻¹": [750, 770, 790]}], "harmonic_zero_point_energy_saved_by_D_meV": 89}], "bonds_by_method_Å": {"H#1–O#2": {"r²SCAN": 0.976, "HSE06": 0.973, "PBEsol": 0.997, "RPBE": 0.982}, "H#1···O#5": {"r²SCAN": 1.901, "HSE06": 1.891, "PBEsol": 1.828, "RPBE": 1.901}}, "host_crystal": {"primitive_cell_Å": ["5.1136 0.0000 -0.0068", "0.0000 5.1816 0.0000", "-0.8647 0.0000 5.2237"], "supercell_matrices": {"96 sites": [[0, 0, -2], [2, 0, 1], [-1, -2, 0]]}}, "run_times": ["r²SCAN relaxation, force constants and local modes, in VASP, in the small cell (97 atoms): 3,127 s on 16 vCPUs (AMD EPYC).", "HSE06 relaxation and displacements, in VASP, in the small cell (97 atoms): 2,961 s on 32 vCPUs (Intel Xeon).", "PBEsol relaxation and displacements, in VASP, in the small cell (97 atoms): 1,004 s on 16 vCPUs (AMD EPYC).", "RPBE relaxation and displacements, in VASP, in the small cell (97 atoms): 926 s on 16 vCPUs (AMD EPYC).", "r²SCAN single point at another spin, in VASP, in the small cell (97 atoms): 169 s on 32 vCPUs (AMD EPYC)."]}